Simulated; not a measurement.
{"material": "Im-3m Nb(110) on Pm-3m TlBr(110)", "family": "metals on semiconductors and insulators", "design": {"substrate": "TlBr", "film": "Nb", "fit": 1}, "method": "One abrupt interface between two stoichiometric slabs in vacuum, at 0 K, with the film strained to the substrate. Indices are on the axes of each space group's standard setting. Each crystal was relaxed beforehand in r²SCAN+rVV10 in VASP. The learned potential PET-MAD ranked its faces and endings, and with D3 chose the arrangement, and but for magnetic metals and some other magnets set the film's thinning and inner displacements and each slab's far face, which DFT holds as they are. r²SCAN+rVV10 in our DFT code (PAW, 480 eV, dipole correction) relaxed up to 6 Å on each side of the interface, and the same atoms of each slab alone, for up to three pairs of endings. The values are those of the pair with the highest work of separation less the cost of its two cuts, which is the potential's. Band edges are those of the unstrained bulk crystals in HSE06, plus any spin–orbit shift, lined up by the atoms' potentials in each slab's middle, and followed to the interface along any field there. The spin–orbit shifts of TlBr are HSE06's own, on that build. They're how far the whole zone's edges move, against the mean potential, when the coupling is turned on.", "check_against_measurements": {"summary": "The barriers were compared with published measurements on 249 pairs, whatever face was measured and with a pair's two barriers related by its measured gap, and were 0.45 eV off for electrons and 0.53 for holes (root mean square), with the largest misses on wide gaps. Their differences between two substrates under one metal beat predicting none, though for electrons only narrowly without the gaps of over 5 eV, but those between two metals on one substrate didn't: they were 0.44 eV off against 0.38, though 70% of those measured at 0.2 eV or more had the right sign. The works were compared with those of 62 pairs, mostly from liquid drops on ceramics or glass and then raised by 28% (the median by which the solid metals' calculated surface energies exceed their liquids' measured surface tensions), and were 0.76 J/m² too high on average, most of all on nitrides, SiC and diamond, and their differences were worse than predicting none (1.04 against 0.54 J/m²). The dipole is unchecked. Where two metals' barriers were calculated to differ by 0.65 eV or more, the measured difference was typically a third of that, so a ranking of metals is the calculation's, and may not hold in real contacts. The 25 electron barriers that were calculated at 0.6 eV or less, with 1.5 eV or more for holes, were 0.5 eV too low on average. About a fifth of the library was added after this comparison: most of its magnets, ordered alloys and semimetals, every crystal of over 24 atoms, and those with Pr, Nd or a noble gas. Eleven electron barriers with those metals, seven of them Cr's, were then 0.77 eV off, or 0.43 without Cr on BN, which was 2.2 eV too low. Three more were stopped unfinished.", "properties": {"electron barrier": {"bar": "missed, with an error in a change of substrate of 0.63 eV, against a bar of 0.40 and 1.31 for predicting no change", "least_change_taken_as_resolved": "0.65 eV"}, "hole barrier": {"bar": "missed, with an error in a change of substrate of 0.80 eV, against a bar of 0.40 and 1.71 for predicting no change", "least_change_taken_as_resolved": "0.8 eV"}}, "failed": {"a barrier's change between two metals on one substrate": "an error of 0.44 eV, against a bar of 0.40 and 0.38 for predicting no change", "work of separation": "an error in a change of 1.04 J/m², against a bar of 0.45 and 0.54 for predicting no change"}}, "known_limit": "Against measurements of liquid metals on crystals with a gap, this method's works of separation did worse than predicting no change. They are those of ideal, clean faces, and can be many times the measured ones, above all on diamond, SiC and nitrides.", "warnings": ["Nothing tests how far the two crystals would react in time, or whether this interface could be grown. Other faces, endings or oxygen contents can give very different values."], "caution": "Some of these results are doubtful; see the notes after them.", "substrate": {"formula": "TlBr", "space_group": "Pm-3m", "lattice_lengths_A": [3.952, 3.952, 3.952], "face": "(110)", "cells_in_the_ending": 1, "outer_planes_before_relaxing": "TlBr, TlBr at 2.8 Å", "on_the_relaxed_bare_face": "each element's outermost atom lies at a depth of 0.0 Å for Br and 0.1 Å for Tl", "hse06_gap_eV": 1.81, "r2scan_rvv10_gap_without_spin_orbit_coupling_eV": 2.19, "spin_orbit_coupling_included": true, "bare_ionisation_energy_eV": 5.9, "bare_electron_affinity_eV": 4.09}, "film": {"formula": "Nb", "space_group": "Im-3m", "lattice_lengths_A": [3.294, 3.294, 3.294], "face": "(110)", "cells_in_the_ending": 1, "outer_planes_before_relaxing": "Nb, Nb at 2.3 Å", "note": "The lattice lengths are the unstrained crystal's, and the bare levels the strained film's.", "bare_work_function_eV": 4.78}, "fit": "6 cells of Nb(110) on 2 of TlBr(110), with [1-1-1] along [1-10], in 44.2 Å² and 58 atoms; the film is strained by −2.0% and −2.0% in the plane and +3.5% along its normal", "values": {"electron_barrier_eV": null, "hole_barrier_eV": null, "work_of_separation_J_per_m2": 1.33, "shortest_distance_across_A": 2.66, "interface_dipole_eV": null}, "standard_errors": {"electron_barrier_eV": null, "hole_barrier_eV": null, "interface_dipole_eV": null}, "definitions": {"electron_barrier_eV": "The substrate's conduction edge less the Fermi level.", "hole_barrier_eV": "The Fermi level less the substrate's valence edge.", "work_of_separation_J_per_m2": "The energy to part the interface into two relaxed slabs, with the film still strained.", "shortest_distance_across_A": "The shortest distance between an atom of the substrate and one of the film.", "interface_dipole_eV": "How far joining raises the film's levels against the substrate's, from where a common vacuum level puts them.", "standard_errors": "Rough allowances for tied endings, a field in a slab, charge in r²SCAN's bands or a semimetal's gap on the k-mesh. They aren't statistical, and leave out the method's own error."}, "search": ["the learned potential PET-MAD, with D3's dispersion, relaxed 32 placings, and has a work of separation of 1.28 J/m² for this one", "TlBr ends, before relaxing and in one cell of its face, in TlBr, TlBr at 2.8 Å"], "other_endings": [], "bonding": "shortest distance across 2.66 Å (Nb–Br, the film's atom first); contacts within 1.17 times their covalent radii and 0.7 Å of both atoms' shortest: Nb–Br 13.6 per nm² at 2.66–2.87 Å, Nb–Tl 6.8 per nm² at 2.98–3.18 Å", "structure": {"cell_A": [[0.0, 5.589, 0.0], [-7.905, 0.0, 0.0], [0.0, 0.0, 43.2]], "symbols": "Tl Br Tl Br Tl Br Tl Br Tl Br Tl Br Tl Br Tl Br Tl Br Tl Br Tl Br Tl Br Tl Br Tl Br Nb Nb Nb Nb Nb Nb Nb Nb Nb Nb Nb Nb Nb Nb Nb Nb Nb Nb Nb Nb Nb Nb Nb Nb Nb Nb Nb Nb Nb Nb", "substrate_atoms": 28, "positions_from_the_learned_potential_A": [[-3.97, 5.58, 7.08], [-1.99, 2.8, 7.08], [-3.96, 2.8, 9.83], [-1.99, 0.0, 9.82], [-3.95, 0.0, 12.7], [-1.98, 2.79, 12.7], [-3.95, 2.79, 15.5], [-1.98, 0.0, 15.5], [-3.95, 0.0, 18.29], [-1.98, 2.79, 18.29], [-3.96, 2.66, 20.96], [-1.97, 0.01, 21.06], [-3.94, 4.27, 23.84], [-1.98, 1.38, 24.41], [-0.02, 5.58, 7.08], [-5.95, 2.8, 7.08], [-0.01, 2.8, 9.83], [-5.94, 0.0, 9.82], [0.0, 0.0, 12.7], [-5.93, 2.79, 12.7], [0.0, 2.79, 15.5], [-5.93, 0.0, 15.5], [0.0, 0.0, 18.29], [-5.93, 2.79, 18.29], [-0.02, 2.72, 20.99], [-5.95, 0.01, 21.15], [-0.08, 4.31, 23.98], [-6.04, 1.71, 24.41], [-0.07, 1.52, 36.12], [-1.39, 0.6, 33.83], [-0.07, 1.53, 31.42], [-1.4, 0.61, 28.99], [-0.06, 1.53, 26.45], [-2.71, 2.45, 36.12], [-4.02, 1.53, 33.83], [-2.7, 2.46, 31.42], [-4.02, 1.53, 29.01], [-2.71, 2.56, 26.68], [-5.34, 3.39, 36.12], [-6.66, 2.46, 33.83], [-5.34, 3.39, 31.42], [-6.64, 2.45, 28.98], [-5.36, 3.34, 26.58], [-0.07, 4.32, 36.12], [-1.39, 3.39, 33.83], [-0.07, 4.32, 31.42], [-1.4, 3.39, 29.03], [-0.06, 4.33, 26.91], [-2.71, 5.25, 36.12], [-4.02, 4.32, 33.83], [-2.7, 5.25, 31.42], [-4.02, 4.32, 29.0], [-2.68, 5.31, 26.57], [-5.34, 0.59, 36.12], [-6.66, 5.25, 33.83], [-5.34, 0.59, 31.42], [-6.64, 5.26, 29.03], [-5.31, 0.49, 26.66]], "relaxed_positions_A": [[-3.97, 5.58, 7.08], [-1.99, 2.8, 7.08], [-3.96, 2.8, 9.83], [-1.99, 0.0, 9.82], [-3.95, 0.0, 12.7], [-1.98, 2.79, 12.7], [-3.95, 2.79, 15.5], [-1.98, 0.0, 15.5], [-3.95, 0.0, 18.29], [-1.98, 2.79, 18.29], [-3.96, 2.72, 21.01], [-1.97, -0.03, 20.99], [-3.95, 4.3, 23.94], [-1.99, 1.4, 24.44], [-0.02, 5.58, 7.08], [-5.95, 2.8, 7.08], [-0.01, 2.8, 9.83], [-5.94, 0.0, 9.82], [0.0, 0.0, 12.7], [-5.93, 2.79, 12.7], [0.0, 2.79, 15.5], [-5.93, 0.0, 15.5], [0.0, 0.0, 18.29], [-5.93, 2.79, 18.29], [-0.01, 2.66, 20.94], [-5.97, -0.04, 21.08], [-0.08, 4.41, 23.87], [-6.05, 1.79, 24.44], [-0.06, 1.54, 36.12], [-1.38, 0.61, 33.84], [-0.06, 1.54, 31.42], [-1.39, 0.63, 29.0], [-0.06, 1.53, 26.53], [-2.7, 2.47, 36.12], [-4.02, 1.54, 33.84], [-2.7, 2.47, 31.42], [-4.02, 1.54, 29.02], [-2.72, 2.57, 26.71], [-5.33, 3.4, 36.12], [-6.65, 2.47, 33.84], [-5.33, 3.4, 31.42], [-6.64, 2.45, 29.0], [-5.33, 3.38, 26.65], [-0.06, 4.33, 36.12], [-1.38, 3.4, 33.84], [-0.06, 4.33, 31.42], [-1.4, 3.42, 29.04], [-0.06, 4.35, 26.85], [-2.7, 5.26, 36.12], [-4.02, 4.34, 33.84], [-2.7, 5.27, 31.42], [-4.01, 4.34, 29.04], [-2.69, 5.29, 26.64], [-5.33, 0.61, 36.12], [-6.65, 5.27, 33.84], [-5.33, 0.61, 31.42], [-6.62, 5.25, 29.02], [-5.29, 0.51, 26.68]], "largest_force_eV_per_A": 0.025}, "notes_on_the_results": {"warnings": ["The joined cell has rearranged, moving an atom of Br in TlBr by 1.5 Å, and another search could end elsewhere.", "The comparison with measurements had no search of the whole zone, and took every spin–orbit shift from r²SCAN, so it doesn't test how the edges of TlBr are found here."], "why_null": "Values of electron_barrier_eV, hole_barrier_eV and interface_dipole_eV that aren't known to be sound are left out."}, "run_times": ["structure search with the learned potential PET-MAD and D3 (58 atoms): 82 s on 16 vCPUs (AMD EPYC).", "r²SCAN+rVV10 potentials and edges of a bulk crystal in our DFT code (2 atoms): 5 s on 16 vCPUs (Intel Xeon).", "HSE06 band edges of a bulk crystal in our DFT code (2 atoms): 5 s on 16 vCPUs (AMD EPYC).", "r²SCAN+rVV10 relaxation of a slab in our DFT code, 3 runs (28 to 58 atoms): 18 to 98 s each on 16 vCPUs (AMD EPYC).", "r²SCAN+rVV10 single point of a slab in our DFT code, 3 runs (28 to 58 atoms): 10 to 152 s each on 16 vCPUs (AMD EPYC, Intel Xeon).", "HSE06 band edges of TlBr, at listed points and over the zone, in our DFT code (2 atoms): 7 s on 16 vCPUs (AMD EPYC).", "HSE06 band edges of TlBr over the zone, without and with spin–orbit coupling, each started from r²SCAN, in our DFT code (2 atoms): 58 s on 16 vCPUs (Intel Xeon)."]}